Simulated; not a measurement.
{"material": "P-4m2 HgCdTe₂(100) [zincblende (110)] on Fm-3m LiBr(100)", "family": "junctions of semiconductors and insulators", "design": {"substrate": "LiBr", "film": "HgCdTe2", "fit": 1}, "method": "One abrupt interface between two stoichiometric slabs in vacuum, at 0 K, with the film strained to the substrate. Indices are on the axes of each space group's standard setting. Each crystal was relaxed beforehand in r²SCAN+rVV10 in VASP. The learned potential PET-MAD ranked its faces and endings, and with D3 chose the arrangement, and but for magnetic metals and some other magnets set the film's thinning and inner displacements and each slab's far face, which DFT holds as they are. r²SCAN+rVV10 in our DFT code (PAW, 480 eV, dipole correction) relaxed up to 6 Å on each side of the interface, and the same atoms of each slab alone, for up to three pairs of endings. The values are those of the pair with the highest work of separation less the cost of its two cuts, which is the potential's less what the bare slabs gain in DFT. Band edges are those of the unstrained bulk crystals in HSE06, plus any spin–orbit shift from r²SCAN in VASP, lined up by the atoms' potentials in each slab's middle, and followed to the interface along any field there.", "check_against_measurements": {"summary": "The valence offsets were compared with published measurements on 103 pairs, whatever face was measured, and the conduction offsets on 40, many of them derived from measured gaps. They were 0.91 and 0.93 eV off (root mean square). Half of the valence offsets were within 0.38 eV, but 19 missed by over 1 eV, and the worst by 3.9 eV. Sorted afterwards, those with a face that is said to be made neutral by a partly filled plane, or with a warning of a field, did no better than predicting no change, and those with a gap of over 6 eV were about 1.2 eV off. The work and the dipole are unchecked. About a fifth of the library was added after this comparison: most of its magnets, ordered alloys and semimetals, every crystal of over 24 atoms, and those with Pr, Nd or a noble gas.", "properties": {"valence offset": {"bar": "missed, with a mean error in a change of 0.92 eV, against a bar of 0.35 and 1.76 for predicting no change", "least_change_taken_as_resolved": "0.95 eV"}, "conduction offset": {"bar": "missed, with a mean error in a change of 0.70 eV, against a bar of 0.35 and 1.42 for predicting no change", "least_change_taken_as_resolved": "0.95 eV"}}}, "known_limit": "Our DFT code often warns that a k-mesh, which is shifted off Γ, lacks the crystal's symmetry. For 107 bulk crystals with that warning, the HSE06 gaps were within 0.1 eV of VASP's. Its effect on the slabs is untested.", "warnings": ["Spin–orbit coupling may close or invert HgCdTe₂'s gap, which these edges don't allow for, so they may be out by a few tenths of an eV.", "Under this face, HgCdTe₂'s ordered cell has planes with unlike shares of Hg and Cd, where a random alloy's are alike. So its bare levels and the values belong to this ordering and ending, and needn't be the alloy's.", "HgCdTe₂ is a small ordered cell, which stands for a crystal whose mixed atoms are usually disordered. Its gap and band edges may differ from a random one's by a few tenths of an eV.", "Nothing tests how far the two crystals would react in time, or whether this interface could be grown. Other faces, endings or oxygen contents can give very different values."], "substrate": {"formula": "LiBr", "space_group": "Fm-3m", "lattice_lengths_A": [5.442, 5.442, 5.442], "face": "(100)", "cells_in_the_ending": 1, "outer_planes_before_relaxing": "LiBr, LiBr at 2.7 Å", "on_the_relaxed_bare_face": "each element's outermost atom lies at a depth of 0.0 Å for Br and 0.2 Å for Li", "hse06_gap_eV": 6.13, "r2scan_rvv10_gap_without_spin_orbit_coupling_eV": 5.91, "spin_orbit_coupling_included": true, "bare_ionisation_energy_eV": 7.14, "bare_electron_affinity_eV": 1.0}, "film": {"formula": "HgCdTe2", "space_group": "P-4m2", "lattice_lengths_A": [4.609, 4.609, 6.555], "face": "(100)", "cells_in_the_ending": 1, "outer_planes_before_relaxing": "HgTe, CdTe at 2.3 Å", "on_the_relaxed_bare_face": "each element's outermost atom lies at a depth of 0.0 Å for Te, 0.8 Å for Hg and 2.4 Å for Cd", "note": "The lattice lengths are the unstrained crystal's, and the bare levels the strained film's.", "hse06_gap_eV": 0.43, "r2scan_rvv10_gap_without_spin_orbit_coupling_eV": 0.29, "spin_orbit_coupling_included": true, "bare_ionisation_energy_eV": 5.2, "bare_electron_affinity_eV": 4.76}, "fit": "3 cells of HgCdTe₂(100) on 6 of LiBr(100), with [011] along [011], in 88.8 Å² and 144 atoms; the film is strained by +2.1% and −4.0% in the plane and +1.3% along its normal", "values": {"valence_offset_eV": 1.74, "conduction_offset_eV": -3.96, "work_of_separation_J_per_m2": 0.18, "shortest_distance_across_A": 3.23, "interface_dipole_eV": -0.2, "alignment": "straddling (type I), with the lower conduction edge in HgCdTe₂ and the higher valence edge in HgCdTe₂"}, "standard_errors": {"valence_offset_eV": 0.07, "conduction_offset_eV": 0.07, "interface_dipole_eV": 0.02, "shortest_distance_across_A": 0.01}, "definitions": {"valence_offset_eV": "The film's valence edge less the substrate's.", "conduction_offset_eV": "The film's conduction edge less the substrate's.", "work_of_separation_J_per_m2": "The energy to part the interface into two relaxed slabs, with the film still strained.", "shortest_distance_across_A": "The shortest distance between an atom of the substrate and one of the film.", "interface_dipole_eV": "How far joining raises the film's levels against the substrate's, from where a common vacuum level puts them.", "standard_errors": "Rough allowances for tied endings, a field in a slab, charge in r²SCAN's bands or a semimetal's gap on the k-mesh. They aren't statistical, and leave out the method's own error."}, "search": ["the learned potential PET-MAD, with D3's dispersion, relaxed 32 placings of 2 pairs of endings, and has a work of separation of 0.20 J/m² for this one", "LiBr ends, before relaxing and in one cell of its face, in LiBr, LiBr at 2.7 Å", "HgCdTe₂ ends, before relaxing and in one cell of its face, in HgTe, CdTe at 2.3 Å", "HgCdTe₂'s indices are on its ordered cell's axes, and its (100) is the (110) face of its parent zincblende"], "other_endings": ["in the same DFT with HgCdTe₂ ending in CdTe, HgTe at 2.3 Å, which ranks 0.00 J/m² behind: valence offset +1.87 eV, conduction offset −3.83 eV, dipole −0.17 eV and work of separation 0.18 J/m², with a bare ionisation energy of 5.09 eV for HgCdTe₂ and Te–Li nearest across (its joined cell's furthest atom, of Cd, moved 0.69 Å)", "another pair of endings ties with the first, in this ranking or in the potential's alone, so its values could have come first"], "bonding": "shortest distance across 3.23 Å (Te–Li, the film's atom first); contacts within 1.17 times their covalent radii and 0.7 Å of both atoms' shortest: none", "structure": {"cell_A": [[7.696, 0.0, 0.0], [0.0, 11.543, 0.0], [0.0, 0.0, 56.0]], "symbols": "Li Br Li Br Li Br Li Br Li Br Li Br Li Br Li Br Li Br Li Br Li Br Li Br Li Br Li Br Li Br Li Br Li Br Li Br Li Br Li Br Li Br Li Br Li Br Li Br Li Br Li Br Li Br Li Br Li Br Li Br Li Br Li Br Li Br Li Br Li Br Li Br Li Br Li Br Li Br Li Br Li Br Li Br Cd Te Hg Te Cd Te Hg Te Cd Te Hg Te Cd Te Hg Te Cd Te Hg Te Cd Te Hg Te Cd Te Hg Te Cd Te Hg Te Cd Te Hg Te Cd Te Hg Te Cd Te Hg Te Cd Te Hg Te Cd Te Hg Te Cd Te Hg Te Cd Te Hg Te", "substrate_atoms": 84, "positions_from_the_learned_potential_A": [[0.0, 3.85, 7.76], [1.93, 1.92, 7.53], [1.94, 1.93, 10.24], [0.0, 3.84, 10.32], [0.0, 0.0, 13.01], [1.92, 1.92, 13.01], [1.92, 1.92, 15.73], [0.0, 0.0, 15.73], [0.0, 0.0, 18.45], [1.92, 1.92, 18.45], [1.92, 1.93, 21.21], [0.01, 0.0, 21.12], [0.01, 0.02, 23.65], [1.97, 1.9, 23.96], [0.0, 7.7, 7.76], [1.93, 5.77, 7.53], [1.94, 5.78, 10.24], [0.0, 7.69, 10.32], [-0.0, 3.85, 13.01], [1.92, 5.77, 13.01], [1.92, 5.77, 15.73], [-0.0, 3.85, 15.73], [-0.0, 3.85, 18.45], [1.92, 5.77, 18.45], [1.9, 5.77, 21.18], [0.0, 3.85, 21.16], [7.65, 3.91, 23.81], [1.91, 5.77, 23.85], [0.0, 0.0, 7.76], [1.93, 9.62, 7.53], [1.94, 9.63, 10.24], [0.0, 11.54, 10.32], [-0.0, 7.7, 13.01], [1.92, 9.62, 13.01], [1.92, 9.62, 15.73], [-0.0, 7.7, 15.73], [-0.0, 7.7, 18.45], [1.92, 9.62, 18.45], [1.93, 9.63, 21.2], [7.69, 7.69, 21.13], [7.69, 7.69, 23.68], [1.89, 9.66, 23.91], [3.85, 3.85, 7.76], [5.77, 1.92, 7.53], [5.78, 1.93, 10.24], [3.85, 3.84, 10.32], [3.85, -0.0, 13.01], [5.77, 1.92, 13.01], [5.77, 1.92, 15.73], [3.85, -0.0, 15.73], [3.85, -0.0, 18.45], [5.77, 1.92, 18.45], [5.78, 1.94, 21.18], [3.85, 0.0, 21.15], [3.86, 0.02, 23.72], [5.8, 1.95, 23.87], [3.85, 7.7, 7.76], [5.77, 5.77, 7.53], [5.78, 5.78, 10.24], [3.85, 7.69, 10.32], [3.85, 3.85, 13.01], [5.77, 5.77, 13.01], [5.77, 5.77, 15.73], [3.85, 3.85, 15.73], [3.85, 3.85, 18.45], [5.77, 5.77, 18.45], [5.77, 5.78, 21.22], [3.85, 3.85, 21.13], [3.85, 3.85, 23.66], [5.74, 5.78, 23.99], [3.85, 0.0, 7.76], [5.77, 9.62, 7.53], [5.78, 9.63, 10.24], [3.85, 11.54, 10.32], [3.85, 7.7, 13.01], [5.77, 9.62, 13.01], [5.77, 9.62, 15.73], [3.85, 7.7, 15.73], [3.85, 7.7, 18.45], [5.77, 9.62, 18.45], [5.76, 9.61, 21.18], [3.84, 7.69, 21.14], [3.8, 7.72, 23.73], [5.78, 9.57, 23.87], [4.06, 1.15, 47.64], [1.69, 11.49, 48.47], [0.65, 0.75, 46.01], [5.67, 11.34, 45.83], [4.41, 0.86, 43.56], [1.8, 11.39, 43.56], [0.58, 0.89, 41.23], [5.64, 11.42, 41.22], [4.41, 0.86, 38.89], [1.8, 11.39, 38.89], [0.58, 0.89, 36.56], [5.64, 11.42, 36.56], [4.41, 0.86, 34.22], [1.8, 11.39, 34.23], [0.58, 0.89, 31.9], [5.64, 11.42, 31.89], [4.44, 0.83, 29.51], [1.81, 11.37, 29.57], [0.22, 1.2, 27.73], [5.51, 11.52, 27.08], [6.63, 4.99, 47.64], [4.26, 3.79, 48.47], [3.21, 4.6, 46.01], [0.54, 3.64, 45.83], [6.97, 4.71, 43.56], [4.37, 3.69, 43.56], [3.14, 4.74, 41.23], [0.51, 3.72, 41.22], [6.97, 4.71, 38.89], [4.37, 3.69, 38.89], [3.14, 4.74, 36.56], [0.51, 3.72, 36.56], [6.97, 4.71, 34.22], [4.37, 3.69, 34.23], [3.14, 4.74, 31.9], [0.51, 3.72, 31.89], [7.01, 4.66, 29.47], [4.38, 3.67, 29.59], [2.8, 5.04, 27.75], [0.4, 3.83, 27.02], [1.5, 8.84, 47.64], [6.82, 7.64, 48.47], [5.78, 8.45, 46.01], [3.11, 7.49, 45.83], [1.84, 8.56, 43.56], [6.93, 7.54, 43.56], [5.71, 8.58, 41.23], [3.07, 7.57, 41.22], [1.84, 8.56, 38.89], [6.93, 7.54, 38.89], [5.71, 8.58, 36.56], [3.07, 7.57, 36.56], [1.84, 8.56, 34.22], [6.93, 7.54, 34.23], [5.71, 8.58, 31.9], [3.07, 7.57, 31.89], [1.92, 8.53, 29.47], [7.0, 7.51, 29.61], [5.39, 8.88, 27.81], [3.02, 7.67, 27.03]], "relaxed_positions_A": [[0.0, 3.85, 7.76], [1.93, 1.92, 7.53], [1.94, 1.93, 10.24], [0.0, 3.84, 10.32], [0.0, 0.0, 13.01], [1.92, 1.92, 13.01], [1.92, 1.92, 15.73], [0.0, 0.0, 15.73], [0.0, 0.0, 18.45], [1.92, 1.92, 18.45], [1.92, 1.93, 21.23], [0.0, 0.01, 21.13], [0.0, 0.01, 23.69], [1.97, 1.9, 23.96], [0.0, 7.7, 7.76], [1.93, 5.77, 7.53], [1.94, 5.78, 10.24], [0.0, 7.69, 10.32], [0.0, 3.85, 13.01], [1.92, 5.77, 13.01], [1.92, 5.77, 15.73], [0.0, 3.85, 15.73], [0.0, 3.85, 18.45], [1.92, 5.77, 18.45], [1.91, 5.77, 21.19], [0.0, 3.85, 21.16], [7.67, 3.89, 23.83], [1.91, 5.76, 23.86], [0.0, 0.0, 7.76], [1.93, 9.62, 7.53], [1.94, 9.63, 10.24], [0.0, 11.54, 10.32], [0.0, 7.7, 13.01], [1.92, 9.62, 13.01], [1.92, 9.62, 15.73], [0.0, 7.7, 15.73], [0.0, 7.7, 18.45], [1.92, 9.62, 18.45], [1.93, 9.63, 21.22], [7.69, 7.69, 21.13], [7.69, 7.69, 23.71], [1.89, 9.66, 23.91], [3.85, 3.85, 7.76], [5.77, 1.92, 7.53], [5.78, 1.93, 10.24], [3.85, 3.84, 10.32], [3.85, 0.0, 13.01], [5.77, 1.92, 13.01], [5.77, 1.92, 15.73], [3.85, 0.0, 15.73], [3.85, 0.0, 18.45], [5.77, 1.92, 18.45], [5.78, 1.94, 21.2], [3.85, 0.0, 21.15], [3.87, 0.02, 23.77], [5.8, 1.95, 23.87], [3.85, 7.7, 7.76], [5.77, 5.77, 7.53], [5.78, 5.78, 10.24], [3.85, 7.69, 10.32], [3.85, 3.85, 13.01], [5.77, 5.77, 13.01], [5.77, 5.77, 15.73], [3.85, 3.85, 15.73], [3.85, 3.85, 18.45], [5.77, 5.77, 18.45], [5.77, 5.78, 21.24], [3.85, 3.85, 21.13], [3.86, 3.85, 23.69], [5.74, 5.79, 23.99], [3.85, 0.0, 7.76], [5.77, 9.62, 7.53], [5.78, 9.63, 10.24], [3.85, 11.54, 10.32], [3.85, 7.7, 13.01], [5.77, 9.62, 13.01], [5.77, 9.62, 15.73], [3.85, 7.7, 15.73], [3.85, 7.7, 18.45], [5.77, 9.62, 18.45], [5.76, 9.61, 21.2], [3.84, 7.69, 21.15], [3.81, 7.71, 23.78], [5.77, 9.58, 23.87], [4.06, 1.15, 47.64], [1.68, 11.5, 48.47], [0.64, 0.76, 46.01], [5.66, 11.34, 45.83], [4.4, 0.87, 43.56], [1.79, 11.4, 43.56], [0.57, 0.9, 41.23], [5.63, 11.42, 41.22], [4.4, 0.87, 38.89], [1.79, 11.4, 38.89], [0.57, 0.9, 36.56], [5.63, 11.42, 36.56], [4.4, 0.87, 34.22], [1.79, 11.4, 34.23], [0.57, 0.9, 31.9], [5.63, 11.42, 31.89], [4.44, 0.83, 29.51], [1.81, 11.38, 29.59], [0.21, 1.2, 27.78], [5.51, 11.51, 27.08], [6.62, 5.0, 47.64], [4.25, 3.8, 48.47], [3.21, 4.61, 46.01], [0.53, 3.65, 45.83], [6.96, 4.72, 43.56], [4.36, 3.7, 43.56], [3.14, 4.74, 41.23], [0.5, 3.73, 41.22], [6.96, 4.72, 38.89], [4.36, 3.7, 38.89], [3.14, 4.74, 36.56], [0.5, 3.73, 36.56], [6.96, 4.72, 34.22], [4.36, 3.7, 34.23], [3.14, 4.74, 31.9], [0.5, 3.73, 31.89], [7.01, 4.67, 29.48], [4.39, 3.67, 29.61], [2.79, 5.04, 27.79], [0.4, 3.84, 27.03], [1.49, 8.85, 47.64], [6.81, 7.65, 48.47], [5.77, 8.46, 46.01], [3.1, 7.49, 45.83], [1.83, 8.56, 43.56], [6.93, 7.55, 43.56], [5.7, 8.59, 41.23], [3.07, 7.58, 41.22], [1.83, 8.56, 38.89], [6.93, 7.55, 38.89], [5.7, 8.59, 36.56], [3.07, 7.58, 36.56], [1.83, 8.56, 34.22], [6.93, 7.55, 34.23], [5.7, 8.59, 31.9], [3.07, 7.58, 31.89], [1.92, 8.54, 29.47], [7.0, 7.51, 29.63], [5.4, 8.89, 27.86], [3.04, 7.66, 27.05]], "largest_force_eV_per_A": 0.024}, "run_times": ["structure search with the learned potential PET-MAD and D3 (144 atoms): 256 s on 16 vCPUs (AMD EPYC).", "r²SCAN+rVV10 potentials and edges of a bulk crystal in our DFT code, 2 runs (2 to 4 atoms): 4 to 5 s each on 16 vCPUs (AMD EPYC).", "HSE06 band edges of a bulk crystal in our DFT code, 2 runs (2 to 4 atoms): 5 to 8 s each on 16 vCPUs (AMD EPYC).", "r²SCAN+rVV10 relaxation of a slab in our DFT code, 5 runs (60 to 144 atoms): 33 to 229 s each on 16 vCPUs (AMD EPYC, Intel Xeon).", "r²SCAN+rVV10 single point of a slab in our DFT code, 5 runs (60 to 144 atoms): 61 to 254 s each on 16 vCPUs (Intel Xeon)."]}